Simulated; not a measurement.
{"formula": "AcCu2GeSi", "space_group": "I4mm", "property": "plasma frequency and Fermi velocity", "method": {"name": "r²SCAN", "program": "The DFT code and BoltzTraP2 26.3.1", "known_error": "In our tests on 28 metals, its plasma frequencies missed the measured ones by 13% in the median and were mostly too high, most of all in the magnets Fe and FeSn, at 1.7 and 2.6 times the measured."}, "notes": ["BoltzTraP2 interpolated the bands from 180 irreducible k-points. The sums over the Fermi surface are at 300 K, without spin–orbit coupling. The plasma frequency is Drude's, unscreened. All electrons are taken to have one mean free path λ, which isn't calculated. Correlations that make electrons heavier are left out."], "values": {"plasma_frequency_eV": 5.05, "rms_fermi_velocity_1e5_m_per_s": 7.9, "resistivity_times_mean_free_path_1e-16_ohm_m2": 15.5, "lowest_plasma_frequency_eV": 4.96, "highest_plasma_frequency_eV": 5.21, "resistivity_times_mean_free_path_along_best_axis_1e-16_ohm_m2": 13.8, "resistivity_times_mean_free_path_along_worst_axis_1e-16_ohm_m2": 16.6}, "structure": {"cell": {"a": 4.301, "c": 10.08}, "sites": [["Ac", "2a", 0, 0, 0], ["Cu", "4b", 0, 0.5, 0.2457], ["Ge", "2a", 0, 0, 0.3755], ["Si", "2a", 0, 0, 0.6305]], "relaxed_in": "r²SCAN", "starting_structure": "a guess, made by putting other elements into another crystal's structure, and relaxing or resizing it with learned potentials"}, "ground_state": {"method": "r²SCAN", "program": "dft", "energy_above_hull_meV_per_atom": 0, "magnetic_order": "none"}, "notes_on_the_results": {"notes": ["The plasma frequency is 4.96 eV in the ab plane and 5.21 along c, with a root mean square of 5.05. On their own k-mesh, these sums have 0.29 states per eV and atom at the Fermi level.", "The resistivity times λ is 16.6 × 10⁻¹⁶ Ω m² in the ab plane and 13.8 along c, with a harmonic mean of 15.5."]}, "run_times": {"this_property": ["r²SCAN single point with band energies, 3 runs (5 atoms, 512 k-points): from 31 s (bands at 89 k-points) to 62 s (bands at 320 k-points) on 4 vCPUs (Intel Xeon), summing to 2.3 min.", "BoltzTraP2, band interpolation and Boltzmann transport, 2 runs (5 atoms, 3 bands): 7 s (89 irreducible k-points) and 7 s (180 irreducible k-points) on 4 vCPUs (Intel Xeon).", "Together these used 10 vCPU-minutes."]}}